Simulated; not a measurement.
{"material": "P6₃/mmc Ti₃SiC₂(0001) on I4/mmm Pr₂O₂Te(103)", "family": "metals on semiconductors and insulators", "design": {"substrate": "Pr2O2Te", "film": "Ti3SiC2", "fit": 1}, "method": "One abrupt interface between two stoichiometric slabs in vacuum, at 0 K, with the film strained to the substrate. Indices are on the axes of each space group's standard setting. Each crystal was relaxed beforehand in r²SCAN+rVV10 in VASP. The learned potential PET-MAD ranked its faces and endings, and with D3 chose the arrangement, and but for magnetic metals and some other magnets set the film's thinning and inner displacements and each slab's far face, which DFT holds as they are. r²SCAN+rVV10 in our DFT code (PAW, 480 eV, dipole correction) relaxed up to 6 Å on each side of the interface, and the same atoms of each slab alone, for up to three pairs of endings. The values are those of the pair with the highest work of separation less the cost of its two cuts, which is the potential's less what the bare slabs gain in DFT. Band edges are those of the unstrained bulk crystals in HSE06, plus any spin–orbit shift from r²SCAN in VASP, lined up by the atoms' potentials in each slab's middle, and followed to the interface along any field there.", "check_against_measurements": {"summary": "The barriers were compared with published measurements on 249 pairs, whatever face was measured and with a pair's two barriers related by its measured gap, and were 0.45 eV off for electrons and 0.53 for holes (root mean square), with the largest misses on wide gaps. Their differences between two substrates under one metal beat predicting none, though for electrons only narrowly without the gaps of over 5 eV, but those between two metals on one substrate didn't: they were 0.44 eV off against 0.38, though 70% of those measured at 0.2 eV or more had the right sign. The works were compared with those of 62 pairs, mostly from liquid drops on ceramics or glass and then raised by 28% (the median by which the solid metals' calculated surface energies exceed their liquids' measured surface tensions), and were 0.76 J/m² too high on average, most of all on nitrides, SiC and diamond, and their differences were worse than predicting none (1.04 against 0.54 J/m²). The dipole is unchecked. Where two metals' barriers were calculated to differ by 0.65 eV or more, the measured difference was typically a third of that, so a ranking of metals is the calculation's, and may not hold in real contacts. The 25 electron barriers that were calculated at 0.6 eV or less, with 1.5 eV or more for holes, were 0.5 eV too low on average. About a fifth of the library was added after this comparison: most of its magnets, ordered alloys and semimetals, every crystal of over 24 atoms, and those with Pr, Nd or a noble gas. Eleven electron barriers with those metals, seven of them Cr's, were then 0.77 eV off, or 0.43 without Cr on BN, which was 2.2 eV too low. Three more were stopped unfinished.", "properties": {"electron barrier": {"bar": "missed, with an error in a change of substrate of 0.63 eV, against a bar of 0.40 and 1.31 for predicting no change", "least_change_taken_as_resolved": "0.65 eV"}, "hole barrier": {"bar": "missed, with an error in a change of substrate of 0.80 eV, against a bar of 0.40 and 1.71 for predicting no change", "least_change_taken_as_resolved": "0.8 eV"}}, "failed": {"a barrier's change between two metals on one substrate": "an error of 0.44 eV, against a bar of 0.40 and 0.38 for predicting no change", "work of separation": "an error in a change of 1.04 J/m², against a bar of 0.45 and 0.54 for predicting no change"}}, "known_limit": "Against measurements of liquid metals on crystals with a gap, this method's works of separation did worse than predicting no change. They are those of ideal, clean faces, and can be many times the measured ones, above all on diamond, SiC and nitrides.", "warnings": ["The 4f electrons of Pr are held in the core, as for a trivalent atom, by pslibrary's PAW files with an added f projector that was set by agreement with VASP.", "In real Pr₂O₂Te, 4f levels can lie inside this gap, which may then be narrower, and neither code has them.", "Nothing tests how far the two crystals would react in time, or whether this interface could be grown. Other faces, endings or oxygen contents can give very different values."], "substrate": {"formula": "Pr2O2Te", "space_group": "I4/mmm", "lattice_lengths_A": [4.078, 4.078, 12.969], "face": "(103)", "cells_in_the_ending": 1, "outer_planes_before_relaxing": "O, Pr₂Te at 0.7 Å, O at 1.5 Å, O at 3.0 Å", "on_the_relaxed_bare_face": "each element's outermost atom lies at a depth of 0.0 Å for O, 0.7 Å for Te and 0.7 Å for Pr", "hse06_gap_eV": 2.25, "r2scan_rvv10_gap_without_spin_orbit_coupling_eV": 2.06, "spin_orbit_coupling_included": true, "bare_ionisation_energy_eV": 4.48, "bare_electron_affinity_eV": 2.23}, "film": {"formula": "Ti3SiC2", "space_group": "P6_3/mmc", "lattice_lengths_A": [3.066, 3.066, 17.651], "face": "(0001)", "cells_in_the_ending": 1, "outer_planes_before_relaxing": "Ti, C at 1.1 Å, Ti at 2.4 Å", "on_the_relaxed_bare_face": "each element's outermost atom lies at a depth of 0.0 Å for Ti, 1.0 Å for C and 6.8 Å for Si", "note": "The lattice lengths are the unstrained crystal's, and the bare levels the strained film's.", "bare_work_function_eV": 4.83}, "fit": "9 cells of Ti₃SiC₂(0001) on 2 of Pr₂O₂Te(103), with [4-510] along [010], in 72.7 Å² and 178 atoms; the film is strained by +1.5% and −2.2% in the plane and +0.3% along its normal", "values": {"electron_barrier_eV": 0.18, "hole_barrier_eV": 2.06, "work_of_separation_J_per_m2": 2.09, "shortest_distance_across_A": 2.04, "interface_dipole_eV": 2.41}, "standard_errors": {}, "definitions": {"electron_barrier_eV": "The substrate's conduction edge less the Fermi level.", "hole_barrier_eV": "The Fermi level less the substrate's valence edge.", "work_of_separation_J_per_m2": "The energy to part the interface into two relaxed slabs, with the film still strained.", "shortest_distance_across_A": "The shortest distance between an atom of the substrate and one of the film.", "interface_dipole_eV": "How far joining raises the film's levels against the substrate's, from where a common vacuum level puts them."}, "search": ["the learned potential PET-MAD, with D3's dispersion, relaxed 32 placings of 2 pairs of endings, and has a work of separation of 2.20 J/m² for this one", "Pr₂O₂Te ends, before relaxing and in one cell of its face, in O, Pr₂Te at 0.7 Å, O at 1.5 Å, O at 3.0 Å", "Ti₃SiC₂ ends, before relaxing and in one cell of its face, in Ti, C at 1.1 Å, Ti at 2.4 Å", "the potential has no spin, and was given La in place of Pr"], "other_endings": ["in the same DFT with Ti₃SiC₂ ending in Si, Ti at 2.0 Å, which ranks 0.29 J/m² behind: electron barrier 0.97 eV, hole barrier 1.28 eV, dipole +1.78 eV and work of separation 1.53 J/m², with a bare work function of 4.98 eV for Ti₃SiC₂ and Si–O nearest across (its joined cell's furthest atom, of Si, moved 0.99 Å; less sure, for a rearranged bare slab)"], "bonding": "shortest distance across 2.04 Å (Ti–O, the film's atom first); contacts within 1.17 times their covalent radii and 0.7 Å of both atoms' shortest: Ti–O 8.3 per nm² at 2.04–2.42 Å, Ti–Te 5.5 per nm² at 2.92–3.39 Å, Ti–Pr 2.8 per nm² at 2.95–3.46 Å", "structure": {"cell_A": [[-8.157, 0.0, 0.0], [-2.039, -8.915, 0.0], [0.0, 0.0, 50.4]], "symbols": "O Pr Te Pr O O Pr Te Pr O O Pr Te Pr O O Pr Te Pr O O Pr Te Pr O O Pr Te Pr O O Pr Te Pr O O Pr Te Pr O O Pr Te Pr O O Pr Te Pr O O Pr Te Pr O O Pr Te Pr O O Pr Te Pr O O Pr Te Pr O Si Ti C Ti C Ti Si Ti C Ti C Ti Si Ti C Ti C Ti Si Ti C Ti C Ti Si Ti C Ti C Ti Si Ti C Ti C Ti Si Ti C Ti C Ti Si Ti C Ti C Ti Si Ti C Ti C Ti Si Ti C Ti C Ti Si Ti C Ti C Ti Si Ti C Ti C Ti Si Ti C Ti C Ti Si Ti C Ti C Ti Si Ti C Ti C Ti Si Ti C Ti C Ti Si Ti C Ti C Ti Si Ti C Ti C Ti", "substrate_atoms": 70, "positions_from_the_learned_potential_A": [[-4.08, -4.91, 6.66], [-4.08, -7.17, 7.36], [-4.08, -1.06, 7.35], [-6.12, -4.04, 7.37], [-6.12, -6.26, 8.11], [-4.08, -7.6, 9.62], [-6.12, -1.0, 10.24], [-4.08, -3.86, 10.31], [-6.12, -6.75, 10.47], [-4.08, -0.09, 11.1], [-6.12, -1.48, 12.6], [-6.12, -3.74, 13.27], [-4.08, -6.64, 13.34], [-4.08, -0.62, 13.41], [-4.08, -2.88, 14.08], [-6.12, -4.28, 15.56], [-6.12, -6.54, 16.24], [-6.12, -0.52, 16.3], [-4.08, -3.42, 16.37], [-4.08, -5.68, 17.05], [-6.12, -7.08, 18.53], [-4.08, -0.42, 19.2], [-6.12, -3.32, 19.27], [-4.08, -6.22, 19.34], [-4.08, -8.47, 20.01], [-4.08, -0.92, 21.56], [-4.12, -3.21, 22.14], [-6.1, -6.15, 22.4], [-6.12, -0.04, 22.32], [-6.12, -2.3, 23.04], [-4.14, -3.8, 24.49], [-3.97, -6.07, 24.97], [-4.01, -0.06, 25.61], [-6.17, -2.73, 25.36], [-5.6, -5.76, 26.61], [-8.16, -4.91, 6.66], [-8.16, -7.17, 7.36], [-8.16, -1.06, 7.35], [-2.04, -4.04, 7.37], [-2.04, -6.26, 8.11], [-8.16, -7.6, 9.62], [-2.04, -1.0, 10.24], [-8.16, -3.86, 10.31], [-2.04, -6.75, 10.47], [-8.16, -0.09, 11.1], [-2.04, -1.48, 12.6], [-2.04, -3.74, 13.27], [-8.16, -6.64, 13.34], [-8.16, -0.62, 13.41], [-8.16, -2.88, 14.08], [-2.04, -4.28, 15.56], [-2.04, -6.54, 16.24], [-2.04, -0.52, 16.3], [-8.16, -3.42, 16.37], [-8.16, -5.68, 17.05], [-2.04, -7.08, 18.53], [-8.16, -0.42, 19.2], [-2.04, -3.32, 19.27], [-8.16, -6.22, 19.34], [-8.16, -8.47, 20.01], [-8.15, -0.92, 21.55], [-8.14, -3.21, 22.14], [-1.99, -6.09, 22.33], [-2.04, -0.05, 22.29], [-2.05, -2.32, 22.96], [-8.15, -3.8, 24.47], [-8.09, -6.01, 25.11], [-10.04, -8.7, 25.46], [-2.08, -2.84, 25.19], [-2.35, -5.0, 26.53], [-7.04, -1.0, 43.74], [-0.62, -0.68, 41.61], [-8.25, -2.34, 40.48], [-7.04, -1.02, 39.21], [-0.62, -0.69, 37.92], [-8.25, -2.35, 36.8], [-7.04, -1.05, 34.78], [-8.25, -2.35, 32.75], [-0.63, -0.69, 31.64], [-7.04, -1.0, 30.37], [-8.27, -2.35, 29.1], [-0.62, -0.73, 28.0], [-7.72, -3.97, 43.74], [-1.3, -3.65, 41.61], [-8.93, -5.31, 40.48], [-7.72, -3.99, 39.21], [-1.3, -3.66, 37.92], [-8.93, -5.32, 36.8], [-7.72, -4.02, 34.78], [-8.93, -5.32, 32.75], [-1.31, -3.66, 31.65], [-7.73, -4.0, 30.38], [-8.93, -5.34, 29.09], [-1.29, -3.78, 27.99], [-1.83, -1.99, 43.74], [-3.57, -1.67, 41.61], [-3.04, -3.33, 40.48], [-1.83, -2.01, 39.21], [-3.57, -1.68, 37.92], [-3.04, -3.34, 36.8], [-1.83, -2.04, 34.78], [-3.04, -3.34, 32.75], [-3.56, -1.68, 31.65], [-1.84, -2.01, 30.34], [-3.02, -3.33, 29.05], [-3.61, -1.65, 28.02], [-8.4, -6.95, 43.74], [-1.98, -6.62, 41.61], [-9.61, -8.28, 40.48], [-8.4, -6.96, 39.21], [-1.98, -6.63, 37.92], [-9.61, -8.29, 36.8], [-8.4, -6.99, 34.78], [-9.61, -8.29, 32.75], [-1.98, -6.64, 31.64], [-8.41, -6.98, 30.34], [-9.63, -8.29, 29.03], [-1.97, -6.56, 27.92], [-2.51, -4.96, 43.74], [-4.25, -4.64, 41.61], [-3.72, -6.3, 40.48], [-2.51, -4.98, 39.21], [-4.25, -4.65, 37.92], [-3.72, -6.31, 36.8], [-2.51, -5.01, 34.78], [-3.72, -6.31, 32.75], [-4.24, -4.66, 31.65], [-2.52, -4.99, 30.35], [-3.71, -6.29, 29.04], [-4.23, -4.66, 27.93], [-4.78, -2.98, 43.74], [-6.51, -2.66, 41.61], [-5.98, -4.32, 40.48], [-4.78, -3.0, 39.21], [-6.51, -2.67, 37.92], [-5.99, -4.33, 36.8], [-4.78, -3.03, 34.78], [-5.98, -4.33, 32.75], [-6.51, -2.67, 31.66], [-4.75, -3.0, 30.36], [-5.94, -4.31, 29.15], [-6.52, -2.66, 28.15], [-3.19, -7.94, 43.74], [-4.93, -7.61, 41.61], [-2.36, -0.35, 40.48], [-3.19, -7.95, 39.21], [-4.93, -7.63, 37.92], [-2.36, -0.37, 36.8], [-3.19, -7.98, 34.78], [-2.36, -0.37, 32.75], [-4.92, -7.63, 31.65], [-3.19, -7.95, 30.33], [-2.36, -0.34, 29.01], [-5.0, -7.53, 27.95], [-5.46, -5.96, 43.74], [-7.19, -5.63, 41.61], [-6.66, -7.29, 40.48], [-5.46, -5.97, 39.21], [-7.19, -5.64, 37.92], [-6.67, -7.3, 36.8], [-5.46, -6.0, 34.78], [-6.66, -7.3, 32.75], [-7.19, -5.65, 31.65], [-5.44, -5.97, 30.38], [-6.68, -7.3, 29.05], [-7.06, -5.57, 28.03], [-4.1, -0.01, 43.74], [-7.87, -8.61, 41.61], [-5.3, -1.35, 40.48], [-4.1, -0.03, 39.21], [-7.87, -8.62, 37.92], [-5.31, -1.36, 36.8], [-4.1, -0.06, 34.78], [-5.3, -1.36, 32.75], [-7.87, -8.62, 31.65], [-4.1, -0.02, 30.34], [-5.3, -1.3, 29.08], [-7.92, -8.6, 27.91]], "relaxed_positions_A": [[-4.08, -4.91, 6.66], [-4.08, -7.17, 7.36], [-4.08, -1.06, 7.35], [-6.12, -4.04, 7.37], [-6.12, -6.26, 8.11], [-4.08, -7.6, 9.62], [-6.12, -1.0, 10.24], [-4.08, -3.86, 10.31], [-6.12, -6.75, 10.47], [-4.08, -0.09, 11.1], [-6.12, -1.48, 12.6], [-6.12, -3.74, 13.27], [-4.08, -6.64, 13.34], [-4.08, -0.62, 13.41], [-4.08, -2.88, 14.08], [-6.12, -4.28, 15.56], [-6.12, -6.54, 16.24], [-6.12, -0.52, 16.3], [-4.08, -3.42, 16.37], [-4.08, -5.68, 17.05], [-6.12, -7.08, 18.53], [-4.08, -0.42, 19.2], [-6.12, -3.32, 19.27], [-4.08, -6.22, 19.34], [-4.08, -8.47, 20.01], [-4.08, -0.93, 21.51], [-4.1, -3.22, 22.15], [-6.09, -6.18, 22.37], [-6.12, -0.06, 22.31], [-6.12, -2.32, 22.91], [-4.16, -3.84, 24.42], [-3.95, -6.15, 25.06], [-3.96, -0.09, 25.58], [-6.17, -2.69, 25.24], [-5.61, -5.87, 26.69], [-8.16, -4.91, 6.66], [-8.16, -7.17, 7.36], [-8.16, -1.06, 7.35], [-2.04, -4.04, 7.37], [-2.04, -6.26, 8.11], [-8.16, -7.6, 9.62], [-2.04, -1.0, 10.24], [-8.16, -3.86, 10.31], [-2.04, -6.75, 10.47], [-8.16, -0.09, 11.1], [-2.04, -1.48, 12.6], [-2.04, -3.74, 13.27], [-8.16, -6.64, 13.34], [-8.16, -0.62, 13.41], [-8.16, -2.88, 14.08], [-2.04, -4.28, 15.56], [-2.04, -6.54, 16.24], [-2.04, -0.52, 16.3], [-8.16, -3.42, 16.37], [-8.16, -5.68, 17.05], [-2.04, -7.08, 18.53], [-8.16, -0.42, 19.2], [-2.04, -3.32, 19.27], [-8.16, -6.22, 19.34], [-8.16, -8.47, 20.01], [-8.16, -0.93, 21.5], [-8.16, -3.22, 22.14], [-1.99, -6.08, 22.26], [-2.04, -0.09, 22.3], [-2.05, -2.33, 22.92], [-8.15, -3.82, 24.39], [-8.02, -6.03, 25.14], [-10.05, -8.71, 25.34], [-2.11, -2.95, 25.19], [-2.34, -5.04, 26.57], [-7.05, -1.03, 43.78], [-0.63, -0.71, 41.64], [-8.26, -2.37, 40.52], [-7.05, -1.05, 39.24], [-0.63, -0.72, 37.96], [-8.26, -2.38, 36.84], [-7.05, -1.08, 34.81], [-8.26, -2.38, 32.79], [-0.64, -0.72, 31.67], [-7.06, -1.04, 30.42], [-8.27, -2.39, 29.13], [-0.63, -0.78, 27.99], [-7.73, -4.01, 43.78], [-1.31, -3.68, 41.64], [-8.94, -5.34, 40.52], [-7.73, -4.02, 39.24], [-1.31, -3.7, 37.96], [-8.94, -5.35, 36.84], [-7.73, -4.05, 34.81], [-8.94, -5.35, 32.79], [-1.31, -3.7, 31.68], [-7.74, -4.03, 30.44], [-8.94, -5.37, 29.12], [-1.31, -3.78, 28.07], [-1.84, -2.02, 43.78], [-3.58, -1.7, 41.64], [-3.05, -3.36, 40.52], [-1.84, -2.04, 39.24], [-3.58, -1.71, 37.96], [-3.05, -3.37, 36.84], [-1.84, -2.07, 34.81], [-3.05, -3.37, 32.79], [-3.57, -1.71, 31.68], [-1.85, -2.05, 30.4], [-3.05, -3.37, 29.11], [-3.61, -1.72, 28.04], [-8.41, -6.98, 43.78], [-1.99, -6.66, 41.64], [-9.62, -8.31, 40.52], [-8.41, -6.99, 39.24], [-1.99, -6.67, 37.96], [-9.62, -8.32, 36.84], [-8.41, -7.02, 34.81], [-9.62, -8.33, 32.79], [-1.99, -6.68, 31.67], [-8.41, -7.01, 30.39], [-9.63, -8.34, 29.04], [-1.97, -6.62, 27.96], [-2.52, -5.0, 43.78], [-4.26, -4.68, 41.64], [-3.73, -6.33, 40.52], [-2.52, -5.01, 39.24], [-4.26, -4.69, 37.96], [-3.73, -6.34, 36.84], [-2.52, -5.04, 34.81], [-3.73, -6.34, 32.79], [-4.25, -4.69, 31.69], [-2.53, -5.03, 30.4], [-3.72, -6.33, 29.08], [-4.27, -4.69, 28.0], [-4.79, -3.02, 43.78], [-6.52, -2.69, 41.64], [-5.99, -4.35, 40.52], [-4.79, -3.03, 39.24], [-6.52, -2.7, 37.96], [-6.0, -4.36, 36.84], [-4.79, -3.06, 34.81], [-5.99, -4.36, 32.79], [-6.52, -2.7, 31.69], [-4.76, -3.04, 30.43], [-5.97, -4.35, 29.17], [-6.52, -2.71, 28.17], [-3.2, -7.97, 43.78], [-4.94, -7.65, 41.64], [-2.37, -0.39, 40.52], [-3.2, -7.98, 39.24], [-4.94, -7.66, 37.96], [-2.37, -0.4, 36.84], [-3.2, -8.01, 34.81], [-2.37, -0.4, 32.79], [-4.93, -7.67, 31.68], [-3.2, -7.99, 30.37], [-2.37, -0.39, 29.04], [-4.98, -7.59, 28.0], [-5.47, -5.99, 43.78], [-7.2, -5.67, 41.64], [-6.67, -7.32, 40.52], [-5.47, -6.0, 39.24], [-7.2, -5.68, 37.96], [-6.68, -7.33, 36.84], [-5.47, -6.03, 34.81], [-6.67, -7.34, 32.79], [-7.2, -5.69, 31.68], [-5.45, -6.01, 30.43], [-6.67, -7.34, 29.09], [-7.09, -5.63, 28.07], [-4.11, -0.04, 43.78], [-7.88, -8.64, 41.64], [-5.31, -1.38, 40.52], [-4.11, -0.06, 39.24], [-7.88, -8.65, 37.96], [-5.32, -1.39, 36.84], [-4.11, -0.09, 34.81], [-5.31, -1.39, 32.79], [-7.88, -8.65, 31.68], [-4.1, -0.06, 30.4], [-5.31, -1.36, 29.12], [-7.91, -8.66, 27.98]], "largest_force_eV_per_A": 0.034}, "run_times": ["structure search with the learned potential PET-MAD and D3 (178 atoms): 240 s on 16 vCPUs (Intel Xeon).", "r²SCAN+rVV10 potentials and edges of a bulk crystal in our DFT code (5 atoms): 6 s on 16 vCPUs (AMD EPYC).", "HSE06 band edges of a bulk crystal in our DFT code (5 atoms): 37 s on 16 vCPUs (Intel Xeon).", "r²SCAN+rVV10 relaxation of a slab in our DFT code, 5 runs (70 to 178 atoms): 40 to 1,345 s each on 16 vCPUs (AMD EPYC).", "r²SCAN+rVV10 single point of a slab in our DFT code, 5 runs (70 to 178 atoms): 36 to 1,532 s each on 16 vCPUs (AMD EPYC, Intel Xeon)."]}